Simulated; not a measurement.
{"subject": "Segregation of Zn to the Σ7 (111) twist boundary of Cu (fcc)", "series": ["Guests at the Σ7 (111) twist boundary of Cu (fcc), in which the guest changes", "Zn at the grain boundaries of Cu (fcc), in which the boundary changes", "Zn at the Σ7 (111) twist boundary of fcc metals, in which the host changes"], "method": "Plane-wave PAW r²SCAN, at a cutoff of 450 eV, with no spin–orbit coupling, zero-point energy or entropy. The periodic cell has 273 sites and one guest for every 1.16 nm² of the boundary, 11.6 Å from its images. Its size is fixed, and its second boundary, whose atoms are held, is 14.6 Å away. The learned potential PET-MAD proposed forms at the boundary from 43 starts. r²SCAN relaxed 16 of those forms, mostly the likeliest to be lowest. The perfect crystal, in a cell of 108 sites, was searched likewise. The starts had the guest both on sites and in holes, and an atom that it replaces goes to the perfect crystal. The boundary has more symmetry than the whole cell, so some of the forms that were relaxed may be near copies. Only the lowest of any that match is listed. A guest beside a vacancy wasn't tried, and a large one may lie lower there. Relaxations ran to 0.015 eV/Å, looser than the program's default, on 4 k-points with a Gaussian smearing of 0.25 eV. Each energy is a single point on 20 k-points, at a smearing of 0.15 eV, with a search for lower electronic states, extrapolated to no smearing. In those the program solves a few k-points and interpolates to the rest, which isn't its default, and the search's trials take a coarser mesh. The other cells' meshes are about as dense. The other methods are such single points on r²SCAN's lowest structures, scaled to their own volume of Cu: PBEsol (360 eV, lengths × 0.9964) and RPBE (360 eV, lengths × 1.0269). Neighbours are an element's atoms up to 1.25 times as far as its nearest. A segregation energy is a form's energy less that of the guest's lowest form in the perfect crystal, so a negative one means that the boundary binds it. Whether the guest would dissolve or precipitate isn't tested.", "known_errors": "In our tests on 14 cases in metals, twice the area moved the lowest segregation energy by 0.04 eV on average (6% of the mean size, and at most 0.20 eV), and the change in the work of separation by 0.05 eV on average (5% of the mean size, and at most 0.39 eV). Harder searches on other potentials found a form over 0.05 eV lower, in the bulk or at the boundary, in none of 40 random cases, and on the faces in 1 of 40.", "lab_check": "This sort missed its lab check, of segregation energies in metals. Differences between guests' enthalpies in one metal were off by 0.43 eV, or 139% of their measured size. The median of three of our higher-energy boundaries stood for a polycrystal. Ours is the lowest site's energy at 0 K, while a measurement is made hot, and averages over many sites.", "clean_boundary": {"method": "r²SCAN", "crystal": "fcc", "sigma": 7, "disorientation_deg": 38.21, "energy_J_m2": 0.41, "excess_volume_A": 0.11, "work_of_separation_J_m2": 2.73, "roomiest_hole_radius_A": 1.83, "roomiest_hole_radius_in_the_bulk_A": 1.79, "repeat_in_coincidence_cells": 1, "found_by": "A search of 3,445 trials on interatomic potentials, ranked by the learned PET-MAD, varied the grains' slide, the boundary's number of atoms and its repeat, at the crystal's composition. r²SCAN relaxed the lowest candidates, and this is the lowest of those that ended soundly, or the simplest that ties with it. Another form lies within 3% of its energy."}, "in_the_perfect_crystal": [{"form": "in place of Cu", "r²SCAN": {"site_without_the_guest": {"neighbours": "12 Cu at a mean 2.53 Å", "Voronoi_volume_A3": 11.4}, "guest_to_neighbours_A": {"Cu": [2.54, 2.54, 2.54, 2.54, 2.54, 2.54, 2.54, 2.54, 2.54, 2.54, 2.54, 2.54]}, "guest_Voronoi_volume_A3": 11.6, "largest_move_of_the_host_A": 0.02, "guest_Bader_charge_e": 0.24}}], "at_the_boundary": [{"form": "in place of Cu, 1.1 Å from the plane (the roomiest site)", "r²SCAN": {"site_without_the_guest": {"neighbours": "10 Cu at a mean 2.51 Å", "Voronoi_volume_A3": 11.9}, "guest_to_neighbours_A": {"Cu": [2.36, 2.5, 2.5, 2.51, 2.51, 2.55, 2.56, 2.57, 2.58, 2.59]}, "guest_Voronoi_volume_A3": 12.1, "largest_move_of_the_host_A": 0.05, "guest_Bader_charge_e": 0.24, "segregation_energy_eV": -0.06}}, {"form": "in place of Cu, 1.1 Å from the plane", "r²SCAN": {"site_without_the_guest": {"neighbours": "11 Cu at a mean 2.54 Å", "Voronoi_volume_A3": 11.8}, "guest_to_neighbours_A": {"Cu": [2.37, 2.48, 2.5, 2.53, 2.53, 2.56, 2.56, 2.56, 2.57, 2.61, 2.91]}, "guest_Voronoi_volume_A3": 12.1, "largest_move_of_the_host_A": 0.05, "guest_Bader_charge_e": 0.24, "segregation_energy_eV": -0.06}}, {"form": "in place of Cu, 1.1 Å from the plane", "r²SCAN": {"site_without_the_guest": {"neighbours": "12 Cu at a mean 2.56 Å", "Voronoi_volume_A3": 11.7}, "guest_to_neighbours_A": {"Cu": [2.44, 2.48, 2.49, 2.51, 2.54, 2.56, 2.57, 2.57, 2.57, 2.59, 2.61, 3.0]}, "guest_Voronoi_volume_A3": 11.9, "largest_move_of_the_host_A": 0.05, "guest_Bader_charge_e": 0.24, "segregation_energy_eV": -0.06}}, {"form": "in place of Cu, 1.1 Å from the plane", "r²SCAN": {"site_without_the_guest": {"neighbours": "12 Cu at a mean 2.55 Å", "Voronoi_volume_A3": 11.7}, "guest_to_neighbours_A": {"Cu": [2.48, 2.48, 2.51, 2.51, 2.52, 2.56, 2.57, 2.57, 2.58, 2.59, 2.59, 2.86]}, "guest_Voronoi_volume_A3": 11.9, "largest_move_of_the_host_A": 0.05, "guest_Bader_charge_e": 0.23, "segregation_energy_eV": -0.05}}, {"form": "in place of Cu, 1.0 Å from the plane", "r²SCAN": {"site_without_the_guest": {"neighbours": "12 Cu at a mean 2.54 Å", "Voronoi_volume_A3": 11.5}, "guest_to_neighbours_A": {"Cu": [2.49, 2.51, 2.51, 2.53, 2.57, 2.57, 2.57, 2.57, 2.58, 2.58, 2.59, 2.59]}, "guest_Voronoi_volume_A3": 11.8, "largest_move_of_the_host_A": 0.05, "guest_Bader_charge_e": 0.23, "segregation_energy_eV": -0.05}}, {"form": "in place of Cu, 3.1 Å from the plane (the tightest site)", "r²SCAN": {"site_without_the_guest": {"neighbours": "12 Cu at a mean 2.53 Å", "Voronoi_volume_A3": 11.4}, "guest_to_neighbours_A": {"Cu": [2.53, 2.53, 2.54, 2.54, 2.54, 2.54, 2.54, 2.54, 2.54, 2.55, 2.55, 2.55]}, "guest_Voronoi_volume_A3": 11.6, "largest_move_of_the_host_A": 0.04, "guest_Bader_charge_e": 0.24, "segregation_energy_eV": 0.0}}], "lowest_form": {"segregation_energy_eV": {"r²SCAN": -0.06, "PBEsol": -0.07, "RPBE": -0.05}, "agreement": "In r²SCAN and PBEsol the boundary binds the guest. In RPBE the value is within 0.05 eV of zero. They span 0.02 eV, or 29% of the largest."}, "cohesion": {"method": "The cell is parted at the weakest cut that was found for the clean boundary (others may be as weak) by 13 Å of vacuum, with a dipole correction, and relaxed. The change in the work of separation is the guest's energy on the faces less that in its lowest form at the boundary (Rice and Wang's measure), so a positive one strengthens it and a negative one embrittles it. This is ideal brittle parting, with no plasticity, and it matters only as far as the guest gathers there. r²SCAN relaxed 2 of the potential's forms on the faces.", "lab_check": "This sort passed its lab check, of the sign of a guest's effect on cohesion in metals. Most of those measurements are loose, and the size of the change is unchecked.", "with_the_guest_in_its_lowest_form_on_or_just_under_either_face": {"form": "in place of Cu, 0.2 Å beyond the outermost plane of a face", "r²SCAN": {"site_without_the_guest": {"neighbours": "9 Cu at a mean 2.52 Å"}, "guest_to_neighbours_A": {"Cu": [2.54, 2.54, 2.54, 2.54, 2.54, 2.54, 2.63, 2.63, 2.64]}, "largest_move_of_the_host_A": 0.04, "guest_Bader_charge_e": 0.19, "change_in_work_function_eV": 0.01, "segregation_energy_eV": -0.25}, "change_in_work_of_separation_eV_per_guest": {"r²SCAN": -0.2, "PBEsol": -0.19, "RPBE": -0.16}, "at_this_coverage": {"r²SCAN": {"J_m2": -0.03, "percent_of_the_clean_work": -1.0}}, "agreement": "The methods agree on the sign. In r²SCAN, PBEsol and RPBE it lowers the work of separation of the boundary. They span 0.04 eV, or 20% of the largest."}, "with_the_guest_left_where_that_cut_finds_it": "the same form"}, "structure": {"about": "The lowest form at the boundary, relaxed in r²SCAN, in Å, from the guest outwards. The boundary is normal to z.", "cell": [[10.034, 5.793, 0.0], [-10.034, 5.793, 0.0], [0.919, 1.847, 27.057]], "atoms": "Zn 0.00 0.00 0.00; Cu -0.04 -0.56 2.30; Cu -0.53 2.45 0.06; Cu -0.97 1.06 -2.05; Cu 1.46 0.23 -2.03; Cu 1.92 1.62 0.08; Cu -0.47 -1.44 -2.05; Cu -2.45 0.73 0.01; Cu -1.86 -1.76 0.01; Cu 0.51 -2.53 0.05; Cu 2.43 -0.91 0.06; Cu 0.48 1.96 2.21; Cu -1.88 1.20 2.25; Cu 2.38 0.35 2.19; Cu 0.95 2.69 -2.02; Cu -2.47 -1.27 2.24; Cu -2.87 -0.62 -2.04; Cu 1.91 -2.26 -2.03; Cu 1.88 -2.16 2.17; Cu -0.55 -2.98 2.19; Cu 1.50 4.05 0.01; Cu 4.26 0.72 0.00; Cu -1.44 3.54 -2.03; Cu 0.48 1.33 -4.09; Cu 3.34 1.89 -2.02; Cu -2.84 3.28 0.05; Cu -3.35 1.89 -2.02; Cu -1.43 -0.32 -4.10; Cu 0.96 -1.15 -4.09; Cu -4.28 -0.90 0.06; Cu 3.83 -0.62 -2.04; Cu 2.82 -3.37 0.06; Cu -0.01 -3.91 -2.02; Cu -2.40 -3.11 -2.02; Cu -0.50 0.89 4.30; Cu -1.44 -4.19 0.08; Cu -1.46 3.64 2.17; Cu 2.79 2.81 2.19; Cu 1.43 -0.77 4.28; Cu -1.00 -1.61 4.30; Cu -4.31 0.35 2.19; Cu 4.22 -1.28 2.23; Cu 1.89 1.71 4.28; Cu -0.94 4.90 0.06; Cu -1.92 2.16 -4.09; Cu 2.87 0.51 -4.09; Cu -4.79 1.61 0.08; Cu -0.96 -2.81 -4.09; Cu 3.85 3.28 0.05; Cu 0.88 4.52 2.23; Cu -3.87 -3.37 0.05; Cu 4.84 -1.75 0.01; Cu 0.91 -5.08 0.01; Cu -2.89 0.07 4.29; Cu -2.87 -3.84 2.20; Cu -3.90 2.81 2.19; Cu 1.46 -4.59 2.24; Cu -0.03 3.36 4.27; Cu 4.80 1.20 2.24; Cu 0.92 -3.24 4.27; Cu -2.42 2.56 4.27; Cu 0.48 5.17 -2.04; Cu 0.00 3.81 -4.09; Cu 2.39 2.99 -4.09; Cu -3.82 0.51 -4.09; Cu -5.24 0.23 -2.02; Cu -3.34 -1.98 -4.09; Cu 3.34 -1.98 -4.09; Cu 1.43 -3.63 -4.09; Cu -4.78 -2.26 -2.03; Cu 4.29 -3.10 -2.02; Cu -4.81 -2.16 2.17; Cu 3.80 0.07 4.29; Cu 3.31 -2.43 4.27; Cu -3.38 -2.43 4.27; Cu -1.46 -4.08 4.28; Cu 0.00 -0.04 -6.16; Cu 5.72 1.06 -2.04; Cu 2.35 4.19 4.29; Cu 0.93 0.61 6.35; Cu -1.46 -0.21 6.35; Cu 4.27 2.56 4.27; Cu 0.45 -1.87 6.35; Cu -0.48 2.44 -6.16; Cu 1.91 1.61 -6.15; Cu -4.30 2.99 -4.09; Cu -2.39 0.79 -6.16; Cu 4.78 2.16 -4.09; Cu -4.80 1.71 4.28; Cu 2.39 -0.87 -6.15; Cu -1.91 -1.70 -6.16; Cu 0.48 -2.53 -6.16; Cu 5.26 -0.32 -4.10; Cu -6.69 0.00 -0.02; Cu 6.69 0.00 -0.02; Cu 6.22 -1.43 -2.04; Cu -2.87 -4.47 -4.09; Cu -0.47 -5.29 -4.09; Cu -0.98 2.27 6.34; Cu -5.27 -0.77 4.27; Cu -6.21 1.95 2.20; Cu 2.85 -1.04 6.34; Cu 6.65 -0.56 2.26; Cu -6.73 -0.56 2.26; Cu -5.73 -1.15 -4.09; Cu -1.94 -2.70 6.35; Cu 1.40 3.09 6.35; Cu 0.45 5.87 4.28; Cu 3.32 1.44 6.34; Cu 5.69 -1.60 4.29; Cu -3.37 1.45 6.34; Cu -3.84 -1.04 6.34; Cu 1.43 4.09 -6.15; Cu -2.87 3.27 -6.16; Cu 4.30 0.79 -6.16; Cu -4.30 -0.87 -6.15; Cu -6.21 1.33 -4.09; Cu 2.87 -3.35 -6.15; Cu -7.16 -1.43 -2.04; Cu -1.43 -4.18 -6.16; Cu 6.19 0.88 4.29; Cu 2.36 -3.52 6.34; Cu -0.03 -4.35 6.34; Cu -0.95 4.92 -6.15; Cu -0.50 4.75 6.34; Cu -4.78 1.61 -6.15; Cu 4.78 -1.70 -6.16; Cu -3.82 -3.35 -6.16; Cu 0.96 -5.01 -6.15; Cu -7.66 1.06 -2.04; Cu -2.89 3.93 6.34; Cu 5.23 -0.22 6.35; Cu -0.95 1.07 -8.22; Cu 1.43 0.23 -8.22; Cu -0.48 -1.42 -8.22; Cu 3.80 3.93 6.34; Cu 4.75 -2.70 6.35; Cu 8.14 0.22 -2.03; Cu -7.19 0.88 4.29; Cu -0.03 -0.49 8.41; Cu -5.76 0.61 6.34; Cu 0.45 2.00 8.41; Cu -1.94 1.17 8.40; Cu 0.96 2.72 -8.22; Cu -2.86 -0.59 -8.21; Cu 1.91 -2.24 -8.22; Cu 2.36 0.34 8.41; Cu 7.65 -1.15 -4.09; Cu 5.70 2.27 6.34; Cu -2.41 -1.32 8.41; Cu 1.89 -2.14 8.41; Cu -0.51 -2.97 8.41; Cu -1.43 3.55 -8.22; Cu -3.34 1.89 -8.22; Cu 3.35 1.89 -8.22; Cu 3.83 -0.59 -8.21; Cu -6.69 -0.04 -6.16; Cu -2.38 -3.08 -8.22; Cu 6.69 -0.04 -6.16; Cu 0.01 -3.90 -8.22; Cu -6.21 -2.52 -6.16; Cu -8.12 -0.32 -4.10; Cu 8.11 -0.77 4.27; Cu -1.46 3.65 8.41; Cu 2.84 2.82 8.41; Cu 9.06 0.35 2.19; Cu -4.33 0.34 8.41; Cu 4.28 -1.32 8.41; Cu 0.93 4.48 8.41; Cu -3.85 2.82 8.41; Cu 4.75 1.17 8.40; Cu -5.26 0.23 -8.22; Cu -4.78 -2.24 -8.22; Cu 4.31 -3.08 -8.22; Cu 2.39 -4.72 -8.22; Cu -4.80 -2.14 8.41; Cu 7.62 0.61 6.35; Cu 5.74 1.07 -8.22; Cu -8.15 -0.21 6.35; Cu -1.43 -0.29 -10.27; Cu 0.48 1.34 -10.28; Cu 0.94 -1.14 -10.29; Cu 6.21 -1.42 -8.22; Cu -0.51 0.88 10.47; Cu 1.41 -0.76 10.48; Cu -0.97 -1.60 10.48; Cu -6.24 1.99 8.41; Cu 2.86 0.51 -10.27; Cu -1.90 2.19 -10.29; Cu -0.95 -2.80 -10.29; Cu 6.66 -0.49 8.41; Cu -6.72 -0.49 8.41; Cu 1.87 1.72 10.48; Cu -2.90 0.07 10.46; Cu 0.02 3.82 -10.27; Cu -3.83 0.51 -10.27; Cu -3.33 -1.97 -10.27; Cu 3.36 -1.97 -10.27; Cu 2.40 2.99 -10.29; Cu 0.94 -3.24 10.46; Cu -7.17 -1.42 -8.22; Cu 1.44 -3.61 -10.29; Cu -0.02 3.39 10.49; Cu -2.40 2.56 10.46; Cu 3.79 0.07 10.46; Cu 7.14 1.99 8.41; Cu 3.33 -2.41 10.49; Cu -3.36 -2.41 10.49; Cu 2.37 4.19 10.48; Cu 5.26 -0.29 -10.27; Cu 8.12 0.23 -8.22; Cu -0.48 -5.28 -10.27; Cu -2.86 -4.45 -10.28; Cu 4.29 2.56 10.46; Cu -4.82 1.72 10.48; Cu -5.28 -0.76 10.47; Cu -1.94 5.03 10.47; Cu -5.75 -1.14 -10.29; Cu 0.44 5.86 10.46; Cu 5.72 -1.60 10.48; Cu -6.21 1.34 -10.28; Cu -8.63 1.17 8.40; Cu -5.25 -3.61 -10.29; Cu 5.74 -2.80 -10.29; Cu 6.18 0.88 10.47; Cu 9.05 0.34 8.41; Cu -0.02 -0.01 -12.37; Cu 2.39 -0.92 -12.29; Cu -1.86 -1.63 -12.31; Cu -2.45 0.84 -12.31; Cu -1.51 -0.25 12.51; Cu 1.89 1.60 -12.36; Cu 0.92 0.60 12.56; Cu -9.55 -0.59 -8.21; Cu -0.43 2.45 -12.36; Cu 0.48 -2.52 -12.39; Cu 0.50 -1.86 12.56; Cu -7.20 0.88 10.47; Cu -0.93 2.23 12.51; Cu 7.63 -1.14 -10.29; Cu 2.82 -1.00 12.55; Cu -1.93 -2.68 12.58; Cu 3.33 1.51 12.49; Cu -3.36 1.51 12.49; Cu 1.41 3.11 12.58; Cu 4.24 0.84 -12.31; Cu -4.30 -0.92 -12.29; Cu -8.12 -0.29 -10.27; Cu -2.86 3.27 -12.39; Cu -1.46 -4.20 -12.36; Cu 2.91 -3.34 -12.36; Cu -3.87 -1.00 12.55; Cu -0.02 -4.28 12.49; Cu 2.42 -3.57 12.51; Cu 0.90 -4.96 -12.31; Cu 4.83 -1.63 -12.31; Cu -3.77 -3.34 -12.36; Cu -4.80 1.60 -12.36; Cu -0.53 4.79 12.55; Cu -2.84 3.93 12.56; Cu 5.18 -0.25 12.51; Cu 8.56 1.72 10.48; Cu 3.85 3.93 12.56; Cu 1.83 5.55 12.51; Cu -5.77 0.60 12.56; Cu 5.76 2.23 12.51; Cu -5.28 3.11 12.58; Cu 6.67 -0.01 -12.37; Cu -6.71 -0.01 -12.37; Cu -6.21 -2.52 -12.39; Cu 7.61 0.60 12.56; Cu -8.55 -1.63 -12.31; Cu 9.08 -0.92 -12.29"}, "run_times": ["relaxations with the learned potential PET-MAD, which propose the guest's sites, 3 runs (108 to 273 atoms): 98 to 301 s each on 16 vCPUs (AMD EPYC, Intel Xeon).", "r²SCAN relaxation, 4 runs (108 to 109 atoms): 78 to 178 s each on 8 vCPUs (AMD EPYC).", "r²SCAN single point, with a search for lower electronic states, in the DFT code (108 atoms): 354 s on 16 vCPUs (AMD EPYC).", "r²SCAN single point, with a search for lower electronic states, in the DFT code, 2 runs (108 to 273 atoms): 32 to 140 s each on one H200.", "PBEsol stresses of the perfect crystal, for its lattice, in the DFT code (1 atoms): 4 s on 16 vCPUs (AMD EPYC).", "PBEsol single point, with a search for lower electronic states, in the DFT code, 2 runs (108 atoms): 319 to 584 s each on 8 vCPUs (AMD EPYC).", "RPBE stresses of the perfect crystal, for its lattice, in the DFT code (1 atoms): 5 s on 16 vCPUs (AMD EPYC).", "RPBE single point, with a search for lower electronic states, in the DFT code, 2 runs (108 atoms): 466 to 612 s each on 8 vCPUs (AMD EPYC).", "r²SCAN relaxation, 14 runs (273 atoms): 157 to 943 s each on 32 vCPUs (AMD EPYC, Intel Xeon).", "r²SCAN relaxation, 7 runs (273 atoms): 15 to 27 s each on one H100.", "r²SCAN single point, with a search for lower electronic states, in the DFT code (273 atoms): 1,447 s on 32 vCPUs (Intel Xeon).", "r²SCAN single point, with a search for lower electronic states, in the DFT code, 9 runs (273 atoms): 83 to 129 s each on one H100.", "PBEsol single point, with a search for lower electronic states, in the DFT code, 2 runs (273 atoms): 54 to 62 s each on one H100.", "PBEsol single point, with a search for lower electronic states, in the DFT code, 2 runs (273 atoms): 43 to 69 s each on one H200.", "RPBE single point, with a search for lower electronic states, in the DFT code, 2 runs (273 atoms): 51 to 66 s each on one H100.", "RPBE single point, with a search for lower electronic states, in the DFT code, 2 runs (273 atoms): 49 to 71 s each on one H200.", "r²SCAN relaxation (273 atoms): 20 s on one H200."]}